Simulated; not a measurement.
{"series": "Clusters of 3 Co atoms", "what_changes": "the substrate", "about": "These values are gathered from the members' own records, and the series may have further members that aren't given here. A pair of members is compared in the methods that have both. The methods disagree on it if two put it in opposite orders, each by more than any stated margin, and it's otherwise too close to tell if one is within that margin. Signs are counted likewise. A percentage is null where the mean size is within the margin. Agreement between methods doesn't show that they're right.", "quantities": [{"quantity": "binding per atom, against lone adatoms, in eV", "methods_and_checks": ["Slab DFT in our DFT code, on the lowest flat and heaped clusters that a search with learned potentials and DFT found. Each semilocal method relaxed those, and any hybrid's or VASP's values are single points. A positive binding is a gain. One that breaks or much stretches a bond of the slab counts as reacted, and is used only where no other was found, or where most clusters react. A cluster is heaped if an atom sits on top of others, or stands over 1.2 Å above one and clearly further from the slab, so an upright one counts. Any other is called flat, and can be tilted, puckered or even three-dimensional. Either may be a saddle. This method missed our own marks against measurements. In r²SCAN+rVV10, dimers' binding on metals had a median error of 47% (0.09 eV; always guessing the measured median gives 34%), too strong in 6 of 14, with the right sign in 10 of 11 changes over 0.1 eV. Lone atoms' binding, nearly all on metals, had a median error of 26% (0.53 eV; always guessing the measured median gives 15%), too strong in 21 of 26, with the right sign in 48 of 62 changes over 0.1 eV. Whether the flat cluster of six is the lower gave the observed wetting in 50 of 59 pairs, and wrongly said 'wets' in 9 and 'does not wet' in 0, while guessing that metals alone are wetted gets 50. No nitride, silica or passivated face was among these. The search can miss a form's lowest cluster, and the slab, its mesh or a sheet's cell can be too small. A search of twice the effort from another seed, on 25 random pairs whose surface mostly stays intact, ended over 0.1 eV lower for 8 of 129 structures and as much higher for 1 (by at most 1.2 eV, or 11% of that one's binding against free atoms). It found 6 forms that the first hadn't, and missed 3. With a denser mesh (and a metal one layer thicker) or a wider sheet, the binding per atom of 12 clusters of four against free atoms moved by at most 0.09 eV (2%). Heaped less flat moved by at most 0.11 eV (10% of its mean size), but for one case whose new search missed the lowest heap, by 2.0 eV."], "members": [{"member": "4H-SiC(0001), with one H on each top Si atom", "note": "The surface reacts, and a lower structure may well have been missed.", "r²SCAN+rVV10": 0.62, "PBEsol": 0.6, "rev-vdW-DF2": 0.66}, {"member": "Ag(111)", "r²SCAN+rVV10": 0.46, "RPBE": 0.64}, {"member": "Al(111)", "note": "A reacted structure lies 1.3 eV lower in r²SCAN+rVV10. Its own record lists doubts.", "r²SCAN+rVV10": 0.58, "RPBE": 0.43}, {"member": "Co(0001)", "RPBE": 0.24, "r²SCAN+rVV10": 0.21}, {"member": "Cu(100)", "r²SCAN+rVV10": 0.33, "RPBE": 0.48}, {"member": "Cu(111)", "r²SCAN+rVV10": 0.36, "RPBE": 0.52}, {"member": "Ge(100)-(2×1), with one H on each dimer atom", "note": "In r²SCAN+rVV10 the lone adatom has sunk into the surface, while 2 of the 3 atoms of the cluster that the energies use lie over 1.5 Å higher. So its bindings against lone adatoms include the cost of bringing those up, and don't say how atoms bind when they meet on top of the surface. In PBEsol and rev-vdW-DF2 its lone adatom is another, from a wider search. The surface reacts, and a lower structure may well have been missed.", "r²SCAN+rVV10": 0.75, "PBEsol": 0.24, "rev-vdW-DF2": 0.33}, {"member": "Ir(111)", "r²SCAN+rVV10": 0.23, "RPBE": 0.31}, {"member": "Mo(110)", "r²SCAN+rVV10": 0.19, "RPBE": 0.07}, {"member": "Mo(110), with half a layer of O in threefold hollows (2×1)", "note": "The surface reacts, and a lower structure may well have been missed.", "r²SCAN+rVV10": 0.31, "RPBE": 0.36}, {"member": "Pt(111)", "note": "Its own record lists doubts.", "r²SCAN+rVV10": 0.19, "RPBE": 0.24}, {"member": "Rh(111)", "note": "Its own record lists doubts.", "PBEsol": 0.48, "r²SCAN+rVV10": 0.34, "RPBE": 0.41}, {"member": "Ru(0001)", "r²SCAN+rVV10": 0.26, "RPBE": 0.25}, {"member": "Ru(0001), with a full layer of H in fcc hollows", "note": "The surface reacts, and a lower structure may well have been missed.", "r²SCAN+rVV10": 0.78, "RPBE": 0.83}, {"member": "Ru(0001), with a quarter layer of O in hcp hollows (2×2)", "note": "Its own record lists doubts.", "r²SCAN+rVV10": 0.59, "RPBE": 0.58}, {"member": "Si(100)-(2×1), with one Cl on each dimer atom", "note": "The cluster that the energies use lies wholly beneath the slab's top layer, so they say nothing of how the metal binds to this surface or wets it. In HSE06+D3(BJ) a structure is from another search. The surface reacts, and a lower structure may well have been missed.", "r²SCAN+rVV10": 0.51, "PBEsol": 0.36, "rev-vdW-DF2": 0.39}, {"member": "Si(100)-(2×1), with one F on each dimer atom", "note": "The cluster that the energies use lies wholly beneath the slab's top layer, so they say nothing of how the metal binds to this surface or wets it. The surface reacts, and a lower structure may well have been missed.", "r²SCAN+rVV10": -0.12, "PBEsol": -0.33, "rev-vdW-DF2": -0.18}, {"member": "Si(100)-(2×1), with one H on each dimer atom", "note": "The surface reacts, and a lower structure may well have been missed.", "r²SCAN+rVV10": 0.2, "PBEsol": 0.08, "rev-vdW-DF2": 0.19}, {"member": "Si(100)-(2×1), with one OH and one H on each dimer, and every OH on the same side of the row", "note": "The cluster that the energies use lies wholly beneath the slab's top layer, so they say nothing of how the metal binds to this surface or wets it. The surface reacts, and a lower structure may well have been missed.", "r²SCAN+rVV10": -0.03, "PBEsol": -0.13}, {"member": "Si(110), with one H on each top Si atom", "note": "The cluster that the energies use lies wholly beneath the slab's top layer, so they say nothing of how the metal binds to this surface or wets it. The surface reacts, and a lower structure may well have been missed.", "r²SCAN+rVV10": 0.33, "PBEsol": 0.45, "rev-vdW-DF2": 0.42}, {"member": "Si(111), with one CH₃ on each top Si atom", "note": "Its flat form's atoms differ in height by 1.3 Å, so that form isn't a level layer. The cluster that the energies use lies wholly beneath the slab's top layer, so they say nothing of how the metal binds to this surface or wets it. A cluster on top may be only metastable, and bindings can't be compared between metals here. In PBEsol a structure is from another search. Its own record lists doubts.", "r²SCAN+rVV10": 0.37, "PBEsol": 0.48, "rev-vdW-DF2": 0.55}, {"member": "Si(111), with one H on each top Si atom", "note": "The cluster that the energies use lies wholly beneath the slab's top layer, so they say nothing of how the metal binds to this surface or wets it. The surface reacts, and a lower structure may well have been missed.", "r²SCAN+rVV10": 0.37, "PBEsol": 0.46, "rev-vdW-DF2": 0.57}, {"member": "Ta(110)", "r²SCAN+rVV10": 0.02, "RPBE": -0.08}, {"member": "Ti(0001)", "note": "Its own record lists doubts.", "PBEsol": 0.03, "r²SCAN+rVV10": 0.28, "RPBE": 0.04}, {"member": "TiN(111), with a full layer of F in the places of the next N", "note": "A reacted structure lies 2.6 eV lower in r²SCAN+rVV10. Its own record lists doubts.", "r²SCAN+rVV10": 0.79, "RPBE": 0.81}, {"member": "TiN(111), with a full layer of NH in the places of the next N", "note": "Its own record lists doubts.", "r²SCAN+rVV10": 0.34, "RPBE": 0.68}, {"member": "TiN(111), with a full layer of O in the places of the next N", "note": "A reacted structure lies 0.4 eV lower in r²SCAN+rVV10. Its own record lists doubts.", "r²SCAN+rVV10": -0.04, "RPBE": 0.22}, {"member": "TiN(111), with a full layer of O in the places of the next N, and H on one O in three", "note": "A reacted structure lies 2.5 eV lower in r²SCAN+rVV10. Its own record lists doubts.", "r²SCAN+rVV10": 0.68, "RPBE": 0.91}, {"member": "bare AlN(10-10)", "note": "In PBEsol and rev-vdW-DF2 its lone adatom is another, from a wider search.", "r²SCAN+rVV10": 0.63, "PBEsol": 0.81, "rev-vdW-DF2": 0.84}, {"member": "bare C54-TiSi₂(001)", "note": "The surface reacts, and a lower structure may well have been missed.", "r²SCAN+rVV10": -0.27, "RPBE": -0.1}, {"member": "bare CoSi₂(111), ending in a Si–Co–Si trilayer", "note": "Its flat form's atoms differ in height by 1.0 Å, so that form isn't a level layer.", "r²SCAN+rVV10": -0.58, "RPBE": -0.49}, {"member": "bare GaAs(110)", "note": "The surface reacts, and a lower structure may well have been missed.", "r²SCAN+rVV10": 0.51, "rev-vdW-DF2": 0.63}, {"member": "bare GaN(10-10)", "note": "In PBEsol and rev-vdW-DF2 its lone adatom is another, from a wider search. Its own record lists doubts.", "r²SCAN+rVV10": 0.56, "PBEsol": 0.87, "rev-vdW-DF2": 0.85}, {"member": "bare Ge(100), with buckled dimers (p(2×2))", "note": "In r²SCAN+rVV10 the lone adatom has sunk into the surface, while 1 of the 3 atoms of the cluster that the energies use lies over 1.5 Å higher. So its bindings against lone adatoms include the cost of bringing those up, and don't say how atoms bind when they meet on top of the surface. In rev-vdW-DF2 its lone adatom is another, from a wider search. The surface reacts, and a lower structure may well have been missed.", "r²SCAN+rVV10": -0.2, "PBEsol": 0.04, "rev-vdW-DF2": 0.08}, {"member": "bare InP(110)", "note": "In PBEsol and rev-vdW-DF2 its lone adatom is another, from a wider search. In PBEsol a structure is from another search. The surface reacts, and a lower structure may well have been missed.", "r²SCAN+rVV10": 0.45, "PBEsol": 0.64, "rev-vdW-DF2": 0.47}, {"member": "bare IrO₂(110)", "note": "Its own record lists doubts.", "r²SCAN+rVV10": 0.38, "RPBE": 0.41}, {"member": "bare MgO(100)", "note": "Its flat form's atoms differ in height by 1.1 Å, so that form isn't a level layer.", "r²SCAN+rVV10": 0.76, "PBEsol": 1.53, "rev-vdW-DF2": 1.33}, {"member": "bare NiAl(110)", "r²SCAN+rVV10": 0.11, "RPBE": 0.23}, {"member": "bare NiSi(010), in the setting Pnma, whose b is the shortest axis", "note": "The surface reacts, and a lower structure may well have been missed.", "r²SCAN+rVV10": 0.06, "RPBE": 0.06}, {"member": "bare RuAl(110)", "note": "Its own record lists doubts.", "PBEsol": 0.13, "r²SCAN+rVV10": 0.15, "RPBE": 0.14}, {"member": "bare RuO₂(110)", "note": "In r²SCAN+rVV10 its lone adatom is another, from a wider search. Its own record lists doubts.", "PBEsol": 0.51, "r²SCAN+rVV10": 0.22, "RPBE": 0.25}, {"member": "bare Si(100), with buckled dimers (p(2×2))", "note": "Its flat form's atoms differ in height by 1.4 Å, so that form isn't a level layer. The cluster that the energies use lies wholly beneath the slab's top layer, so they say nothing of how the metal binds to this surface or wets it. A reacted structure lies 0.5 eV lower in r²SCAN+rVV10. Its own record lists doubts.", "r²SCAN+rVV10": -0.77, "PBEsol": -0.57, "rev-vdW-DF2": -0.57}, {"member": "bare Si₀.₅Ge₀.₅(100), with buckled dimers (p(2×2))", "note": "The surface reacts, and a lower structure may well have been missed.", "r²SCAN+rVV10": -0.45, "PBEsol": -0.5, "rev-vdW-DF2": -0.49}, {"member": "bare TaC(100)", "r²SCAN+rVV10": 0.77, "RPBE": 0.69}, {"member": "bare TiC(100)", "r²SCAN+rVV10": 0.7, "RPBE": 0.6}, {"member": "bare TiN(100)", "r²SCAN+rVV10": 0.77, "RPBE": 0.78}, {"member": "bare TiN(111), ending in Ti", "note": "Its own record lists doubts.", "PBEsol": 0.14, "r²SCAN+rVV10": 0.28, "RPBE": 0.1}, {"member": "bare WC(0001), ending in W", "r²SCAN+rVV10": 0.06, "RPBE": 0.09}, {"member": "bare ZrN(100)", "r²SCAN+rVV10": 0.47, "RPBE": 0.47}, {"member": "bare bixbyite In₂O₃(111)", "note": "The cluster that the energies use lies wholly beneath the slab's top layer, so they say nothing of how the metal binds to this surface or wets it. The surface reacts, and a lower structure may well have been missed.", "r²SCAN+rVV10": 0.0, "rev-vdW-DF2": 0.05}, {"member": "bare cubic TaN(100), distorted", "note": "Its own record lists doubts.", "PBEsol": 0.52, "r²SCAN+rVV10": 0.62, "RPBE": 0.48}, {"member": "bare hexagonal La₂O₃(0001)", "r²SCAN+rVV10": 1.11, "PBEsol": 1.9, "rev-vdW-DF2": 1.61}, {"member": "bare monoclinic HfO₂(-111)", "note": "Its own record lists doubts.", "r²SCAN+rVV10": 0.9, "PBEsol": 1.43, "rev-vdW-DF2": 1.32}, {"member": "bare monoclinic WO₃(001)", "note": "Its own record lists doubts.", "r²SCAN+rVV10": -0.55, "PBEsol": -0.28, "rev-vdW-DF2": -0.06}, {"member": "bare monoclinic ZrO₂(-111)", "note": "Its own record lists doubts.", "r²SCAN+rVV10": 0.92, "PBEsol": 1.46, "rev-vdW-DF2": 1.3}, {"member": "bare rutile TiO₂(110)", "note": "The cluster that the energies use lies wholly beneath the slab's top layer, so they say nothing of how the metal binds to this surface or wets it. Its own record lists doubts.", "r²SCAN+rVV10": -0.13, "PBEsol": -0.19}, {"member": "bare tetragonal W₂N(001), of the β-Mo₂N type", "note": "The surface reacts, and a lower structure may well have been missed.", "PBEsol": 0.05, "r²SCAN+rVV10": 0.09, "RPBE": 0.12}, {"member": "bare wurtzite ZnO(10-10)", "note": "A reacted structure lies 0.5 eV lower in r²SCAN+rVV10. In PBEsol and rev-vdW-DF2 its lone adatom is another, from a wider search. Its own record lists doubts.", "r²SCAN+rVV10": 0.59, "PBEsol": 0.7, "rev-vdW-DF2": 0.74}, {"member": "bare α-MoO₃(010)", "note": "In r²SCAN+rVV10 the lone adatom has sunk into the surface, while 2 of the 3 atoms of the cluster that the energies use lie over 1.5 Å higher. So its bindings against lone adatoms include the cost of bringing those up, and don't say how atoms bind when they meet on top of the surface. Its heaped form reaches 2.2 Å deeper than the flat one, into the surface or a hollow of it, and so isn't a mound on top. In PBEsol and rev-vdW-DF2 a structure is from another search. Its own record lists doubts.", "r²SCAN+rVV10": -0.6, "PBEsol": -0.5, "rev-vdW-DF2": -0.48}, {"member": "bare β-Mo₂N(001)", "note": "A reacted structure lies 0.8 eV lower in PBEsol. Its own record lists doubts.", "PBEsol": 0.21, "r²SCAN+rVV10": 0.23, "RPBE": 0.19}, {"member": "bare β-Si₃N₄(0001)", "note": "Its own record lists doubts.", "r²SCAN+rVV10": -0.05, "PBEsol": 0.1, "rev-vdW-DF2": 0.14}, {"member": "bare θ-TaN(0001), ending in Ta", "note": "Its own record lists doubts.", "PBEsol": 0.0, "r²SCAN+rVV10": -0.03, "RPBE": -0.04}, {"member": "graphene", "r²SCAN+rVV10": 1.25, "PBEsol": 1.14, "rev-vdW-DF2": 1.24}, {"member": "hydroxylated monoclinic HfO₂(-111), with 2.3 terminal OH and 2.3 bridging OH per nm²", "note": "A reacted structure lies 0.6 eV lower in r²SCAN+rVV10. Its own record lists doubts.", "r²SCAN+rVV10": 0.78, "PBEsol": 0.61, "rev-vdW-DF2": 0.63}, {"member": "monolayer 1T-HfS₂", "note": "A reacted structure lies 0.4 eV lower in r²SCAN+rVV10. Its own record lists doubts.", "r²SCAN+rVV10": -0.15, "PBEsol": -0.01, "rev-vdW-DF2": 0.01}, {"member": "monolayer 1T-PtSe₂", "note": "A reacted structure lies 3.8 eV lower in r²SCAN+rVV10. Its own record lists doubts.", "r²SCAN+rVV10": 0.21}, {"member": "monolayer 1T-SnS₂", "note": "The surface reacts, and a lower structure may well have been missed.", "r²SCAN+rVV10": 0.35, "PBEsol": 0.48, "rev-vdW-DF2": 0.39}, {"member": "monolayer MoSe₂", "note": "Its flat form's atoms differ in height by 1.0 Å, so that form isn't a level layer. A reacted structure lies 2.4 eV lower in r²SCAN+rVV10. Its own record lists doubts.", "r²SCAN+rVV10": 0.44, "PBEsol": 0.41, "rev-vdW-DF2": 0.45}, {"member": "monolayer WSe₂", "note": "A reacted structure lies 3.0 eV lower in r²SCAN+rVV10. Its own record lists doubts.", "r²SCAN+rVV10": 0.6, "PBEsol": 0.39, "rev-vdW-DF2": 0.53}, {"member": "monolayer WS₂", "note": "A reacted structure lies 2.0 eV lower in r²SCAN+rVV10. Its own record lists doubts.", "r²SCAN+rVV10": 0.42, "PBEsol": 0.55, "rev-vdW-DF2": 0.49}, {"member": "monolayer h-BN", "note": "Its own record lists doubts.", "r²SCAN+rVV10": 1.1}, {"member": "α-cristobalite SiO₂(101) with 2.4 OSiMe₃ and 2.4 OH per nm²", "note": "Its flat form's atoms differ in height by 1.0 Å, so that form isn't a level layer. A reacted structure lies 2.2 eV lower in r²SCAN+rVV10. Its own record lists doubts.", "r²SCAN+rVV10": 1.23, "PBEsol": 2.14, "rev-vdW-DF2": 1.73}, {"member": "α-cristobalite SiO₂(101) with 4.9 Cl per nm²", "note": "A reacted structure lies 2.8 eV lower in r²SCAN+rVV10. Its own record lists doubts.", "r²SCAN+rVV10": 1.03, "rev-vdW-DF2": 1.07}, {"member": "α-cristobalite SiO₂(101) with 4.9 F per nm²", "note": "Its flat form's atoms differ in height by 0.9 Å, so that form isn't a level layer. A reacted structure lies 0.6 eV lower in r²SCAN+rVV10. Its own record lists doubts.", "r²SCAN+rVV10": 1.55, "PBEsol": 2.34, "rev-vdW-DF2": 1.94}, {"member": "α-cristobalite SiO₂(101) with 4.9 NH₂ per nm²", "note": "Its flat form's atoms differ in height by 1.2 Å, so that form isn't a level layer. Its own record lists doubts.", "r²SCAN+rVV10": 0.61, "PBEsol": 0.54, "rev-vdW-DF2": 0.6}, {"member": "α-cristobalite SiO₂(101) with 4.9 Si–CH₃ per nm²", "note": "Its flat form's atoms differ in height by 1.4 Å, so that form isn't a level layer. A reacted structure lies 1.4 eV lower in r²SCAN+rVV10. Its own record lists doubts.", "r²SCAN+rVV10": 1.25, "PBEsol": 2.05, "rev-vdW-DF2": 1.66}, {"member": "α-cristobalite SiO₂(101) with 4.9 Si–H per nm²", "note": "A reacted structure lies 0.9 eV lower in r²SCAN+rVV10. Its own record lists doubts.", "r²SCAN+rVV10": 1.61, "PBEsol": 2.48, "rev-vdW-DF2": 2.13}, {"member": "α-cristobalite SiO₂(101) with 4.9 single silanols per nm²", "note": "A reacted structure lies 2.0 eV lower in r²SCAN+rVV10. Its own record lists doubts.", "r²SCAN+rVV10": 1.05, "PBEsol": 1.82, "rev-vdW-DF2": 1.59}, {"member": "β-Si₃N₄(0001) with 6.0 Si–H and 6.0 NH per nm²", "note": "The surface reacts, and a lower structure may well have been missed.", "r²SCAN+rVV10": 1.16, "PBEsol": 1.41, "rev-vdW-DF2": 1.23}, {"member": "β-Si₃N₄(10-10) with 4.5 NH₂ and 4.5 NH per nm²", "note": "Its flat form's atoms differ in height by 1.2 Å, so that form isn't a level layer. Its own record lists doubts.", "r²SCAN+rVV10": 1.05, "PBEsol": 1.92, "rev-vdW-DF2": 1.48}, {"member": "θ-TaN(0001), with a full layer of NH in the places of the next N", "note": "Its own record lists doubts.", "PBEsol": 0.7, "r²SCAN+rVV10": 0.21, "RPBE": 0.66}]}, {"quantity": "energy per atom over the bulk metal, in eV", "methods_and_checks": ["Slab DFT in our DFT code, on the lowest flat and heaped clusters that a search with learned potentials and DFT found. Each semilocal method relaxed those, and any hybrid's or VASP's values are single points. A positive binding is a gain. One that breaks or much stretches a bond of the slab counts as reacted, and is used only where no other was found, or where most clusters react. A cluster is heaped if an atom sits on top of others, or stands over 1.2 Å above one and clearly further from the slab, so an upright one counts. Any other is called flat, and can be tilted, puckered or even three-dimensional. Either may be a saddle. This method missed our own marks against measurements. In r²SCAN+rVV10, dimers' binding on metals had a median error of 47% (0.09 eV; always guessing the measured median gives 34%), too strong in 6 of 14, with the right sign in 10 of 11 changes over 0.1 eV. Lone atoms' binding, nearly all on metals, had a median error of 26% (0.53 eV; always guessing the measured median gives 15%), too strong in 21 of 26, with the right sign in 48 of 62 changes over 0.1 eV. Whether the flat cluster of six is the lower gave the observed wetting in 50 of 59 pairs, and wrongly said 'wets' in 9 and 'does not wet' in 0, while guessing that metals alone are wetted gets 50. No nitride, silica or passivated face was among these. The search can miss a form's lowest cluster, and the slab, its mesh or a sheet's cell can be too small. A search of twice the effort from another seed, on 25 random pairs whose surface mostly stays intact, ended over 0.1 eV lower for 8 of 129 structures and as much higher for 1 (by at most 1.2 eV, or 11% of that one's binding against free atoms). It found 6 forms that the first hadn't, and missed 3. With a denser mesh (and a metal one layer thicker) or a wider sheet, the binding per atom of 12 clusters of four against free atoms moved by at most 0.09 eV (2%). Heaped less flat moved by at most 0.11 eV (10% of its mean size), but for one case whose new search missed the lowest heap, by 2.0 eV."], "members": [{"member": "4H-SiC(0001), with one H on each top Si atom", "note": "The surface reacts, and a lower structure may well have been missed.", "r²SCAN+rVV10": 1.91, "PBEsol": 1.56, "rev-vdW-DF2": 1.86}, {"member": "Ag(111)", "r²SCAN+rVV10": 1.83, "RPBE": 1.84}, {"member": "Al(111)", "note": "A reacted structure lies 1.3 eV lower in r²SCAN+rVV10. Its own record lists doubts.", "r²SCAN+rVV10": 1.15, "RPBE": 0.79}, {"member": "Co(0001)", "RPBE": 0.76, "r²SCAN+rVV10": 0.73}, {"member": "Cu(100)", "r²SCAN+rVV10": 1.15, "RPBE": 1.26}, {"member": "Cu(111)", "r²SCAN+rVV10": 1.39, "RPBE": 1.43}, {"member": "Ge(100)-(2×1), with one H on each dimer atom", "note": "In PBEsol and rev-vdW-DF2 its lone adatom is another, from a wider search. The surface reacts, and a lower structure may well have been missed.", "r²SCAN+rVV10": 1.49, "PBEsol": 1.5, "rev-vdW-DF2": 1.5}, {"member": "Ir(111)", "r²SCAN+rVV10": 0.59, "RPBE": 0.61}, {"member": "Mo(110)", "r²SCAN+rVV10": 0.47, "RPBE": 0.33}, {"member": "Mo(110), with half a layer of O in threefold hollows (2×1)", "note": "The surface reacts, and a lower structure may well have been missed.", "r²SCAN+rVV10": 1.19, "RPBE": 1.15}, {"member": "Pt(111)", "note": "Its own record lists doubts.", "r²SCAN+rVV10": 0.55, "RPBE": 0.69}, {"member": "Rh(111)", "note": "Its own record lists doubts.", "PBEsol": 0.94, "r²SCAN+rVV10": 0.74, "RPBE": 0.75}, {"member": "Ru(0001)", "r²SCAN+rVV10": 0.61, "RPBE": 0.56}, {"member": "Ru(0001), with a full layer of H in fcc hollows", "note": "The surface reacts, and a lower structure may well have been missed.", "r²SCAN+rVV10": 0.95, "RPBE": 1.0}, {"member": "Ru(0001), with a quarter layer of O in hcp hollows (2×2)", "note": "Its own record lists doubts.", "r²SCAN+rVV10": 0.88, "RPBE": 0.97}, {"member": "Si(100)-(2×1), with one Cl on each dimer atom", "note": "The cluster that the energies use lies wholly beneath the slab's top layer, so they say nothing of how the metal binds to this surface or wets it. In HSE06+D3(BJ) a structure is from another search. The surface reacts, and a lower structure may well have been missed.", "r²SCAN+rVV10": 0.9, "PBEsol": 0.39, "rev-vdW-DF2": 0.74}, {"member": "Si(100)-(2×1), with one F on each dimer atom", "note": "The cluster that the energies use lies wholly beneath the slab's top layer, so they say nothing of how the metal binds to this surface or wets it. The surface reacts, and a lower structure may well have been missed.", "r²SCAN+rVV10": 1.22, "PBEsol": 0.88, "rev-vdW-DF2": 1.14}, {"member": "Si(100)-(2×1), with one H on each dimer atom", "note": "The surface reacts, and a lower structure may well have been missed.", "r²SCAN+rVV10": 1.21, "PBEsol": 0.81, "rev-vdW-DF2": 1.08}, {"member": "Si(100)-(2×1), with one NH₂ and one H on each dimer, and every NH₂ on the same side of the row", "note": "The surface reacts, and a lower structure may well have been missed.", "r²SCAN+rVV10": 1.1, "PBEsol": 0.63, "rev-vdW-DF2": 0.91}, {"member": "Si(100)-(2×1), with one OH and one H on each dimer, and every OH on the same side of the row", "note": "The cluster that the energies use lies wholly beneath the slab's top layer, so they say nothing of how the metal binds to this surface or wets it. The surface reacts, and a lower structure may well have been missed.", "r²SCAN+rVV10": 1.19, "PBEsol": 0.78, "rev-vdW-DF2": 1.1}, {"member": "Si(110), with one H on each top Si atom", "note": "The cluster that the energies use lies wholly beneath the slab's top layer, so they say nothing of how the metal binds to this surface or wets it. The surface reacts, and a lower structure may well have been missed.", "r²SCAN+rVV10": 1.26, "PBEsol": 0.79, "rev-vdW-DF2": 1.16}, {"member": "Si(111), with one CH₃ on each top Si atom", "note": "Its flat form's atoms differ in height by 1.3 Å, so that form isn't a level layer. The cluster that the energies use lies wholly beneath the slab's top layer, so they say nothing of how the metal binds to this surface or wets it. A cluster on top may be only metastable, and bindings can't be compared between metals here. In PBEsol a structure is from another search. Its own record lists doubts.", "r²SCAN+rVV10": 1.25, "PBEsol": 0.7, "rev-vdW-DF2": 1.01}, {"member": "Si(111), with one H on each top Si atom", "note": "The cluster that the energies use lies wholly beneath the slab's top layer, so they say nothing of how the metal binds to this surface or wets it. The surface reacts, and a lower structure may well have been missed.", "r²SCAN+rVV10": 1.28, "PBEsol": 0.73, "rev-vdW-DF2": 1.02}, {"member": "Si₀.₅Ge₀.₅(100)-(2×1), with one H on each dimer atom", "note": "The surface reacts, and a lower structure may well have been missed.", "r²SCAN+rVV10": 1.26, "PBEsol": 0.78, "rev-vdW-DF2": 1.05}, {"member": "Ta(110)", "r²SCAN+rVV10": 0.23, "RPBE": 0.06}, {"member": "Ti(0001)", "note": "Its own record lists doubts.", "PBEsol": 0.01, "r²SCAN+rVV10": 0.46, "RPBE": -0.02}, {"member": "TiN(111), with a full layer of F in the places of the next N", "note": "A reacted structure lies 2.6 eV lower in r²SCAN+rVV10. Its own record lists doubts.", "r²SCAN+rVV10": 3.16, "RPBE": 2.78}, {"member": "TiN(111), with a full layer of NH in the places of the next N", "note": "Its own record lists doubts.", "r²SCAN+rVV10": 1.52, "RPBE": 1.29}, {"member": "TiN(111), with a full layer of O in the places of the next N", "note": "A reacted structure lies 0.4 eV lower in r²SCAN+rVV10. Its own record lists doubts.", "r²SCAN+rVV10": 2.07, "RPBE": 2.05}, {"member": "TiN(111), with a full layer of O in the places of the next N, and H on one O in three", "note": "A reacted structure lies 2.5 eV lower in r²SCAN+rVV10. Its own record lists doubts.", "r²SCAN+rVV10": 2.44, "RPBE": 2.38}, {"member": "bare AlN(10-10)", "note": "In PBEsol and rev-vdW-DF2 its lone adatom is another, from a wider search.", "r²SCAN+rVV10": 1.54, "PBEsol": 1.69, "rev-vdW-DF2": 1.53}, {"member": "bare C54-TiSi₂(001)", "note": "The surface reacts, and a lower structure may well have been missed.", "r²SCAN+rVV10": -1.41, "RPBE": -1.38}, {"member": "bare CoSi₂(111), ending in a Si–Co–Si trilayer", "note": "Its flat form's atoms differ in height by 1.0 Å, so that form isn't a level layer.", "r²SCAN+rVV10": -0.04, "RPBE": -0.03}, {"member": "bare GaAs(110)", "note": "The surface reacts, and a lower structure may well have been missed.", "r²SCAN+rVV10": 1.29, "PBEsol": 1.11, "rev-vdW-DF2": 1.18}, {"member": "bare GaN(10-10)", "note": "In PBEsol and rev-vdW-DF2 its lone adatom is another, from a wider search. Its own record lists doubts.", "r²SCAN+rVV10": 1.53, "PBEsol": 1.77, "rev-vdW-DF2": 1.56}, {"member": "bare Ge(100), with buckled dimers (p(2×2))", "note": "In rev-vdW-DF2 its lone adatom is another, from a wider search. The surface reacts, and a lower structure may well have been missed.", "r²SCAN+rVV10": 0.68, "PBEsol": 0.13, "rev-vdW-DF2": 0.25}, {"member": "bare InP(110)", "note": "In PBEsol and rev-vdW-DF2 its lone adatom is another, from a wider search. In PBEsol a structure is from another search. The surface reacts, and a lower structure may well have been missed.", "r²SCAN+rVV10": 0.9, "PBEsol": 0.69, "rev-vdW-DF2": 0.65}, {"member": "bare IrO₂(110)", "note": "Its own record lists doubts.", "r²SCAN+rVV10": 0.48, "RPBE": 0.83}, {"member": "bare MgO(100)", "note": "Its flat form's atoms differ in height by 1.1 Å, so that form isn't a level layer.", "r²SCAN+rVV10": 2.53, "PBEsol": 2.73, "rev-vdW-DF2": 2.52}, {"member": "bare NiAl(110)", "r²SCAN+rVV10": 1.14, "RPBE": 1.17}, {"member": "bare NiSi(010), in the setting Pnma, whose b is the shortest axis", "note": "The surface reacts, and a lower structure may well have been missed.", "r²SCAN+rVV10": -0.19, "RPBE": -0.33}, {"member": "bare RuAl(110)", "note": "Its own record lists doubts.", "PBEsol": 0.97, "r²SCAN+rVV10": 0.74, "RPBE": 0.76}, {"member": "bare RuO₂(110)", "note": "In r²SCAN+rVV10 its lone adatom is another, from a wider search. Its own record lists doubts.", "PBEsol": 1.28, "r²SCAN+rVV10": 0.96, "RPBE": 1.15}, {"member": "bare Si(100), with buckled dimers (p(2×2))", "note": "Its flat form's atoms differ in height by 1.4 Å, so that form isn't a level layer. The cluster that the energies use lies wholly beneath the slab's top layer, so they say nothing of how the metal binds to this surface or wets it. A reacted structure lies 0.5 eV lower in r²SCAN+rVV10. Its own record lists doubts.", "r²SCAN+rVV10": 0.37, "PBEsol": -0.19, "rev-vdW-DF2": 0.2}, {"member": "bare Si₀.₅Ge₀.₅(100), with buckled dimers (p(2×2))", "note": "The surface reacts, and a lower structure may well have been missed.", "r²SCAN+rVV10": 0.58, "PBEsol": 0.15, "rev-vdW-DF2": 0.42}, {"member": "bare TaC(100)", "r²SCAN+rVV10": 1.15, "RPBE": 1.01}, {"member": "bare TiC(100)", "r²SCAN+rVV10": 1.24, "RPBE": 1.18}, {"member": "bare TiN(100)", "r²SCAN+rVV10": 1.8, "RPBE": 1.72}, {"member": "bare TiN(111), ending in Ti", "note": "Its own record lists doubts.", "PBEsol": 0.49, "r²SCAN+rVV10": 0.44, "RPBE": 0.29}, {"member": "bare WC(0001), ending in W", "r²SCAN+rVV10": 0.39, "RPBE": 0.29}, {"member": "bare ZrN(100)", "r²SCAN+rVV10": 1.47, "RPBE": 1.41}, {"member": "bare bixbyite In₂O₃(111)", "note": "The cluster that the energies use lies wholly beneath the slab's top layer, so they say nothing of how the metal binds to this surface or wets it. The surface reacts, and a lower structure may well have been missed.", "r²SCAN+rVV10": 0.89, "rev-vdW-DF2": 1.05}, {"member": "bare cubic TaN(100), distorted", "note": "Its own record lists doubts.", "PBEsol": 1.4, "r²SCAN+rVV10": 1.39, "RPBE": 1.37}, {"member": "bare hexagonal La₂O₃(0001)", "r²SCAN+rVV10": 2.02, "PBEsol": 2.2, "rev-vdW-DF2": 2.06}, {"member": "bare monoclinic HfO₂(-111)", "note": "Its own record lists doubts.", "r²SCAN+rVV10": 1.91, "PBEsol": 2.28, "rev-vdW-DF2": 2.08}, {"member": "bare monoclinic WO₃(001)", "note": "Its own record lists doubts.", "r²SCAN+rVV10": 1.21, "PBEsol": 1.66, "rev-vdW-DF2": 1.52}, {"member": "bare monoclinic ZrO₂(-111)", "note": "Its own record lists doubts.", "r²SCAN+rVV10": 1.92, "PBEsol": 2.23, "rev-vdW-DF2": 2.08}, {"member": "bare rutile TiO₂(110)", "note": "The cluster that the energies use lies wholly beneath the slab's top layer, so they say nothing of how the metal binds to this surface or wets it. Its own record lists doubts.", "r²SCAN+rVV10": 1.65, "PBEsol": 1.94}, {"member": "bare tetragonal W₂N(001), of the β-Mo₂N type", "note": "The surface reacts, and a lower structure may well have been missed.", "PBEsol": -0.22, "r²SCAN+rVV10": -0.24, "RPBE": -0.18}, {"member": "bare wurtzite ZnO(10-10)", "note": "A reacted structure lies 0.5 eV lower in r²SCAN+rVV10. In PBEsol and rev-vdW-DF2 its lone adatom is another, from a wider search. Its own record lists doubts.", "r²SCAN+rVV10": 1.83, "PBEsol": 2.08, "rev-vdW-DF2": 1.85}, {"member": "bare α-MoO₃(010)", "note": "Its heaped form reaches 2.2 Å deeper than the flat one, into the surface or a hollow of it, and so isn't a mound on top. In PBEsol and rev-vdW-DF2 a structure is from another search. Its own record lists doubts.", "r²SCAN+rVV10": 1.01, "PBEsol": 1.19, "rev-vdW-DF2": 1.16}, {"member": "bare β-Mo₂N(001)", "note": "A reacted structure lies 0.8 eV lower in PBEsol. Its own record lists doubts.", "PBEsol": 0.89, "r²SCAN+rVV10": 0.9, "RPBE": 0.97}, {"member": "bare β-Si₃N₄(0001)", "note": "Its own record lists doubts.", "r²SCAN+rVV10": 0.35, "PBEsol": 0.6, "rev-vdW-DF2": 0.51}, {"member": "bare θ-TaN(0001), ending in Ta", "note": "Its own record lists doubts.", "PBEsol": 0.15, "r²SCAN+rVV10": 0.13, "RPBE": -0.04}, {"member": "chlorinated monoclinic HfO₂(-111), with 2.3 terminal Cl and 6.9 bridging Cl per nm²", "note": "The surface reacts, and a lower structure may well have been missed.", "r²SCAN+rVV10": 1.79, "PBEsol": 1.83, "rev-vdW-DF2": 1.89}, {"member": "graphene", "r²SCAN+rVV10": 2.84, "PBEsol": 2.91, "rev-vdW-DF2": 2.77}, {"member": "hydroxylated monoclinic HfO₂(-111), with 2.3 terminal OH and 2.3 bridging OH per nm²", "note": "A reacted structure lies 0.6 eV lower in r²SCAN+rVV10. Its own record lists doubts.", "r²SCAN+rVV10": 2.01, "PBEsol": 2.34, "rev-vdW-DF2": 2.13}, {"member": "monolayer 1T-HfS₂", "note": "A reacted structure lies 0.4 eV lower in r²SCAN+rVV10. Its own record lists doubts.", "r²SCAN+rVV10": 1.5, "PBEsol": 0.97, "rev-vdW-DF2": 1.17}, {"member": "monolayer 1T-PtSe₂", "note": "A reacted structure lies 3.8 eV lower in r²SCAN+rVV10. Its own record lists doubts.", "r²SCAN+rVV10": 2.16}, {"member": "monolayer 1T-SnS₂", "note": "The surface reacts, and a lower structure may well have been missed.", "r²SCAN+rVV10": 0.57, "PBEsol": 0.24, "rev-vdW-DF2": 0.27}, {"member": "monolayer MoSe₂", "note": "Its flat form's atoms differ in height by 1.0 Å, so that form isn't a level layer. A reacted structure lies 2.4 eV lower in r²SCAN+rVV10. Its own record lists doubts.", "r²SCAN+rVV10": 2.46, "PBEsol": 2.48, "rev-vdW-DF2": 2.39}, {"member": "monolayer WSe₂", "note": "A reacted structure lies 3.0 eV lower in r²SCAN+rVV10. Its own record lists doubts.", "r²SCAN+rVV10": 2.59, "PBEsol": 2.72, "rev-vdW-DF2": 2.56}, {"member": "monolayer WS₂", "note": "A reacted structure lies 2.0 eV lower in r²SCAN+rVV10. Its own record lists doubts.", "r²SCAN+rVV10": 2.33, "PBEsol": 2.11, "rev-vdW-DF2": 2.17}, {"member": "monolayer h-BN", "note": "Its own record lists doubts.", "r²SCAN+rVV10": 3.05, "PBEsol": 3.29, "rev-vdW-DF2": 3.04}, {"member": "α-cristobalite SiO₂(101) with 2.4 OSiMe₃ and 2.4 OH per nm²", "note": "Its flat form's atoms differ in height by 1.0 Å, so that form isn't a level layer. A reacted structure lies 2.2 eV lower in r²SCAN+rVV10. Its own record lists doubts.", "r²SCAN+rVV10": 2.86, "PBEsol": 2.99, "rev-vdW-DF2": 2.86}, {"member": "α-cristobalite SiO₂(101) with 4.9 Cl per nm²", "note": "A reacted structure lies 2.8 eV lower in r²SCAN+rVV10. Its own record lists doubts.", "r²SCAN+rVV10": 3.1, "rev-vdW-DF2": 3.07}, {"member": "α-cristobalite SiO₂(101) with 4.9 F per nm²", "note": "Its flat form's atoms differ in height by 0.9 Å, so that form isn't a level layer. A reacted structure lies 0.6 eV lower in r²SCAN+rVV10. Its own record lists doubts.", "r²SCAN+rVV10": 3.07, "PBEsol": 3.31, "rev-vdW-DF2": 3.08}, {"member": "α-cristobalite SiO₂(101) with 4.9 NH₂ per nm²", "note": "Its flat form's atoms differ in height by 1.2 Å, so that form isn't a level layer. Its own record lists doubts.", "r²SCAN+rVV10": 2.76, "PBEsol": 2.97, "rev-vdW-DF2": 2.73}, {"member": "α-cristobalite SiO₂(101) with 4.9 Si–CH₃ per nm²", "note": "Its flat form's atoms differ in height by 1.4 Å, so that form isn't a level layer. A reacted structure lies 1.4 eV lower in r²SCAN+rVV10. Its own record lists doubts.", "r²SCAN+rVV10": 3.1, "PBEsol": 3.31, "rev-vdW-DF2": 3.17}, {"member": "α-cristobalite SiO₂(101) with 4.9 Si–H per nm²", "note": "A reacted structure lies 0.9 eV lower in r²SCAN+rVV10. Its own record lists doubts.", "r²SCAN+rVV10": 2.85, "PBEsol": 2.92, "rev-vdW-DF2": 2.84}, {"member": "α-cristobalite SiO₂(101) with 4.9 single silanols per nm²", "note": "A reacted structure lies 2.0 eV lower in r²SCAN+rVV10. Its own record lists doubts.", "r²SCAN+rVV10": 3.0, "PBEsol": 3.19, "rev-vdW-DF2": 2.94}, {"member": "β-Si₃N₄(0001) with 6.0 Si–H and 6.0 NH per nm²", "note": "The surface reacts, and a lower structure may well have been missed.", "r²SCAN+rVV10": 1.95, "PBEsol": 1.77, "rev-vdW-DF2": 1.83}, {"member": "β-Si₃N₄(10-10) with 4.5 NH₂ and 4.5 NH per nm²", "note": "Its flat form's atoms differ in height by 1.2 Å, so that form isn't a level layer. Its own record lists doubts.", "r²SCAN+rVV10": 2.46, "PBEsol": 2.62, "rev-vdW-DF2": 2.52}, {"member": "θ-TaN(0001), with a full layer of NH in the places of the next N", "note": "Its own record lists doubts.", "PBEsol": 1.51, "r²SCAN+rVV10": 1.73, "RPBE": 1.69}], "agreement": {"margin": 0.04, "PBEsol against r²SCAN+rVV10": {"on_each_member's_sign": {"agree": 52, "disagree": 1, "too_close_to_tell": 1}, "on_each_pair's_order": {"agree": 1264, "disagree": 98, "too_close_to_tell": 69}, "mean_difference": -0.0487, "mean_absolute_difference_as_percent_of_the_mean_size": 16.8, "mean_absolute_difference_in_changes_between_members_as_percent_of_their_mean_size": 35.7}, "rev-vdW-DF2 against r²SCAN+rVV10": {"on_each_member's_sign": {"agree": 45, "disagree": 0}, "on_each_pair's_order": {"agree": 892, "disagree": 22, "too_close_to_tell": 76}, "mean_difference": -0.0511, "mean_absolute_difference_as_percent_of_the_mean_size": 6.9, "mean_absolute_difference_in_changes_between_members_as_percent_of_their_mean_size": 17.9}, "RPBE against r²SCAN+rVV10": {"on_each_member's_sign": {"agree": 34, "disagree": 0, "too_close_to_tell": 3}, "on_each_pair's_order": {"agree": 599, "disagree": 19, "too_close_to_tell": 48}, "mean_difference": -0.0441, "mean_absolute_difference_as_percent_of_the_mean_size": 10.9, "mean_absolute_difference_in_changes_between_members_as_percent_of_their_mean_size": 18.7}}}, {"quantity": "heaped less flat, for the whole cluster (positive if flat is lower), in eV", "methods_and_checks": ["Slab DFT in our DFT code, on the lowest flat and heaped clusters that a search with learned potentials and DFT found. Each semilocal method relaxed those, and any hybrid's or VASP's values are single points. A positive binding is a gain. One that breaks or much stretches a bond of the slab counts as reacted, and is used only where no other was found, or where most clusters react. A cluster is heaped if an atom sits on top of others, or stands over 1.2 Å above one and clearly further from the slab, so an upright one counts. Any other is called flat, and can be tilted, puckered or even three-dimensional. Either may be a saddle. This method missed our own marks against measurements. In r²SCAN+rVV10, dimers' binding on metals had a median error of 47% (0.09 eV; always guessing the measured median gives 34%), too strong in 6 of 14, with the right sign in 10 of 11 changes over 0.1 eV. Lone atoms' binding, nearly all on metals, had a median error of 26% (0.53 eV; always guessing the measured median gives 15%), too strong in 21 of 26, with the right sign in 48 of 62 changes over 0.1 eV. Whether the flat cluster of six is the lower gave the observed wetting in 50 of 59 pairs, and wrongly said 'wets' in 9 and 'does not wet' in 0, while guessing that metals alone are wetted gets 50. No nitride, silica or passivated face was among these. The search can miss a form's lowest cluster, and the slab, its mesh or a sheet's cell can be too small. A search of twice the effort from another seed, on 25 random pairs whose surface mostly stays intact, ended over 0.1 eV lower for 8 of 129 structures and as much higher for 1 (by at most 1.2 eV, or 11% of that one's binding against free atoms). It found 6 forms that the first hadn't, and missed 3. With a denser mesh (and a metal one layer thicker) or a wider sheet, the binding per atom of 12 clusters of four against free atoms moved by at most 0.09 eV (2%). Heaped less flat moved by at most 0.11 eV (10% of its mean size), but for one case whose new search missed the lowest heap, by 2.0 eV."], "members": [{"member": "Cu(111)", "r²SCAN+rVV10": 1.21}, {"member": "Ru(0001), with a quarter layer of O in hcp hollows (2×2)", "note": "Its own record lists doubts.", "r²SCAN+rVV10": 1.8, "RPBE": 1.47}, {"member": "TiN(111), with a full layer of F in the places of the next N", "note": "A reacted structure lies 2.6 eV lower in r²SCAN+rVV10. Its own record lists doubts.", "r²SCAN+rVV10": -0.08}, {"member": "TiN(111), with a full layer of NH in the places of the next N", "note": "Its own record lists doubts.", "r²SCAN+rVV10": 1.49, "RPBE": 2.23}, {"member": "TiN(111), with a full layer of O in the places of the next N", "note": "A reacted structure lies 0.4 eV lower in r²SCAN+rVV10. Its own record lists doubts.", "r²SCAN+rVV10": -0.04, "RPBE": 0.06}, {"member": "TiN(111), with a full layer of O in the places of the next N, and H on one O in three", "note": "A reacted structure lies 2.5 eV lower in r²SCAN+rVV10. Its own record lists doubts.", "r²SCAN+rVV10": -0.53, "RPBE": -0.59}, {"member": "bare AlN(10-10)", "note": "In PBEsol and rev-vdW-DF2 its lone adatom is another, from a wider search.", "r²SCAN+rVV10": 1.36, "PBEsol": 1.64, "rev-vdW-DF2": 1.46}, {"member": "bare MgO(100)", "note": "Its flat form's atoms differ in height by 1.1 Å, so that form isn't a level layer.", "r²SCAN+rVV10": -0.22}, {"member": "bare NiAl(110)", "r²SCAN+rVV10": 1.46}, {"member": "bare RuO₂(110)", "note": "In r²SCAN+rVV10 its lone adatom is another, from a wider search. Its own record lists doubts.", "PBEsol": 1.0, "r²SCAN+rVV10": 1.05, "RPBE": 0.61}, {"member": "bare TiC(100)", "r²SCAN+rVV10": 1.76, "RPBE": 1.22}, {"member": "bare TiN(100)", "r²SCAN+rVV10": 0.25, "RPBE": -0.02}, {"member": "bare hexagonal La₂O₃(0001)", "r²SCAN+rVV10": 0.88, "rev-vdW-DF2": 0.65}, {"member": "bare monoclinic HfO₂(-111)", "note": "Its own record lists doubts.", "r²SCAN+rVV10": 0.74, "PBEsol": 0.39, "rev-vdW-DF2": 0.37}, {"member": "bare monoclinic WO₃(001)", "note": "Its own record lists doubts.", "r²SCAN+rVV10": 0.62, "PBEsol": 0.62, "rev-vdW-DF2": 0.77}, {"member": "bare monoclinic ZrO₂(-111)", "note": "Its own record lists doubts.", "r²SCAN+rVV10": 0.55, "PBEsol": 0.31, "rev-vdW-DF2": 0.2}, {"member": "bare wurtzite ZnO(10-10)", "note": "A reacted structure lies 0.5 eV lower in r²SCAN+rVV10. In PBEsol and rev-vdW-DF2 its lone adatom is another, from a wider search. Its own record lists doubts.", "r²SCAN+rVV10": 0.95, "PBEsol": 1.1}, {"member": "bare α-MoO₃(010)", "note": "Its heaped form reaches 2.2 Å deeper than the flat one, into the surface or a hollow of it, and so isn't a mound on top. In PBEsol and rev-vdW-DF2 a structure is from another search. Its own record lists doubts.", "r²SCAN+rVV10": -0.01, "PBEsol": 0.08, "rev-vdW-DF2": 0.15}, {"member": "graphene", "r²SCAN+rVV10": -0.5, "PBEsol": -0.62, "rev-vdW-DF2": -0.67}, {"member": "hydroxylated monoclinic HfO₂(-111), with 2.3 terminal OH and 2.3 bridging OH per nm²", "note": "A reacted structure lies 0.6 eV lower in r²SCAN+rVV10. Its own record lists doubts.", "r²SCAN+rVV10": 0.73, "PBEsol": 0.47, "rev-vdW-DF2": 0.47}, {"member": "monolayer 1T-HfS₂", "note": "A reacted structure lies 0.4 eV lower in r²SCAN+rVV10. Its own record lists doubts.", "r²SCAN+rVV10": 1.12, "PBEsol": 2.83, "rev-vdW-DF2": 2.06}, {"member": "monolayer 1T-PtSe₂", "note": "A reacted structure lies 3.8 eV lower in r²SCAN+rVV10. Its own record lists doubts.", "r²SCAN+rVV10": 0.44}, {"member": "monolayer MoSe₂", "note": "Its flat form's atoms differ in height by 1.0 Å, so that form isn't a level layer. A reacted structure lies 2.4 eV lower in r²SCAN+rVV10. Its own record lists doubts.", "r²SCAN+rVV10": -0.09, "PBEsol": 0.09, "rev-vdW-DF2": -0.11}, {"member": "monolayer WSe₂", "note": "A reacted structure lies 3.0 eV lower in r²SCAN+rVV10. Its own record lists doubts.", "r²SCAN+rVV10": -0.73, "PBEsol": -0.76, "rev-vdW-DF2": -0.6}, {"member": "monolayer WS₂", "note": "A reacted structure lies 2.0 eV lower in r²SCAN+rVV10. Its own record lists doubts.", "r²SCAN+rVV10": 0.08, "PBEsol": 0.78, "rev-vdW-DF2": 0.32}, {"member": "monolayer h-BN", "note": "Its own record lists doubts.", "r²SCAN+rVV10": -0.28, "PBEsol": -0.04, "rev-vdW-DF2": -0.3}, {"member": "α-cristobalite SiO₂(101) with 2.4 OSiMe₃ and 2.4 OH per nm²", "note": "Its flat form's atoms differ in height by 1.0 Å, so that form isn't a level layer. A reacted structure lies 2.2 eV lower in r²SCAN+rVV10. Its own record lists doubts.", "r²SCAN+rVV10": 0.01, "PBEsol": -0.04, "rev-vdW-DF2": 0.13}, {"member": "α-cristobalite SiO₂(101) with 4.9 Cl per nm²", "note": "A reacted structure lies 2.8 eV lower in r²SCAN+rVV10. Its own record lists doubts.", "r²SCAN+rVV10": -0.24}, {"member": "α-cristobalite SiO₂(101) with 4.9 F per nm²", "note": "Its flat form's atoms differ in height by 0.9 Å, so that form isn't a level layer. A reacted structure lies 0.6 eV lower in r²SCAN+rVV10. Its own record lists doubts.", "r²SCAN+rVV10": 0.04, "PBEsol": 0.06, "rev-vdW-DF2": 0.04}, {"member": "α-cristobalite SiO₂(101) with 4.9 NH₂ per nm²", "note": "Its flat form's atoms differ in height by 1.2 Å, so that form isn't a level layer. Its own record lists doubts.", "r²SCAN+rVV10": 0.13, "PBEsol": -0.14, "rev-vdW-DF2": 0.11}, {"member": "α-cristobalite SiO₂(101) with 4.9 Si–CH₃ per nm²", "note": "Its flat form's atoms differ in height by 1.4 Å, so that form isn't a level layer. A reacted structure lies 1.4 eV lower in r²SCAN+rVV10. Its own record lists doubts.", "r²SCAN+rVV10": -0.13, "PBEsol": 0.5}, {"member": "α-cristobalite SiO₂(101) with 4.9 Si–H per nm²", "note": "A reacted structure lies 0.9 eV lower in r²SCAN+rVV10. Its own record lists doubts.", "r²SCAN+rVV10": 0.82}, {"member": "α-cristobalite SiO₂(101) with 4.9 single silanols per nm²", "note": "A reacted structure lies 2.0 eV lower in r²SCAN+rVV10. Its own record lists doubts.", "r²SCAN+rVV10": -0.09, "PBEsol": -0.14, "rev-vdW-DF2": -0.3}, {"member": "β-Si₃N₄(10-10) with 4.5 NH₂ and 4.5 NH per nm²", "note": "Its flat form's atoms differ in height by 1.2 Å, so that form isn't a level layer. Its own record lists doubts.", "r²SCAN+rVV10": 0.34, "PBEsol": 0.19, "rev-vdW-DF2": 0.1}, {"member": "θ-TaN(0001), with a full layer of NH in the places of the next N", "note": "Its own record lists doubts.", "PBEsol": 2.06, "r²SCAN+rVV10": 0.82, "RPBE": 1.28}], "agreement": {"margin": 0.05, "PBEsol against r²SCAN+rVV10": {"on_each_member's_sign": {"agree": 14, "disagree": 3, "too_close_to_tell": 4}, "on_each_pair's_order": {"agree": 170, "disagree": 26, "too_close_to_tell": 14}, "mean_difference": 0.175, "mean_absolute_difference_as_percent_of_the_mean_size": 65.7, "mean_absolute_difference_in_changes_between_members_as_percent_of_their_mean_size": 78.1}, "rev-vdW-DF2 against r²SCAN+rVV10": {"on_each_member's_sign": {"agree": 15, "disagree": 0, "too_close_to_tell": 3}, "on_each_pair's_order": {"agree": 131, "disagree": 7, "too_close_to_tell": 15}, "mean_difference": -0.00278, "mean_absolute_difference_as_percent_of_the_mean_size": 44.9, "mean_absolute_difference_in_changes_between_members_as_percent_of_their_mean_size": 48.1}, "RPBE against r²SCAN+rVV10": {"on_each_member's_sign": {"agree": 6, "disagree": 0, "too_close_to_tell": 2}, "on_each_pair's_order": {"agree": 22, "disagree": 5, "too_close_to_tell": 1}, "mean_difference": -0.0425, "mean_absolute_difference_as_percent_of_the_mean_size": 38.0, "mean_absolute_difference_in_changes_between_members_as_percent_of_their_mean_size": 51.1}}}]}